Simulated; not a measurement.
{"material": "Imm2 Cu₂GeTe₃(010) on P4₃2₁2 ZnP₂(001)", "family": "metals on semiconductors and insulators", "design": {"substrate": "ZnP2", "film": "Cu2GeTe3", "fit": 1}, "method": "One abrupt interface between two stoichiometric slabs in vacuum, at 0 K, with the film strained to the substrate. Indices are on the axes of each space group's standard setting. Each crystal was relaxed beforehand in r²SCAN+rVV10 in VASP. The learned potential PET-MAD ranked its faces and endings, and with D3 chose the arrangement, and but for magnetic metals and some other magnets set the film's thinning and inner displacements and each slab's far face, which DFT holds as they are. r²SCAN+rVV10 in our DFT code (PAW, 480 eV, dipole correction) relaxed up to 6 Å on each side of the interface, and the same atoms of each slab alone, for up to three pairs of endings. The values are those of the pair with the highest work of separation less the cost of its two cuts, which is the potential's less what the bare slabs gain in DFT. Band edges are those of the unstrained bulk crystals in HSE06, plus any spin–orbit shift from r²SCAN in VASP, lined up by the atoms' potentials in each slab's middle, and followed to the interface along any field there.", "check_against_measurements": {"summary": "The barriers were compared with published measurements on 249 pairs, whatever face was measured and with a pair's two barriers related by its measured gap, and were 0.45 eV off for electrons and 0.53 for holes (root mean square), with the largest misses on wide gaps. Their differences between two substrates under one metal beat predicting none, though for electrons only narrowly without the gaps of over 5 eV, but those between two metals on one substrate didn't: they were 0.44 eV off against 0.38, though 70% of those measured at 0.2 eV or more had the right sign. The works were compared with those of 62 pairs, mostly from liquid drops on ceramics or glass and then raised by 28% (the median by which the solid metals' calculated surface energies exceed their liquids' measured surface tensions), and were 0.76 J/m² too high on average, most of all on nitrides, SiC and diamond, and their differences were worse than predicting none (1.04 against 0.54 J/m²). The dipole is unchecked. Where two metals' barriers were calculated to differ by 0.65 eV or more, the measured difference was typically a third of that, so a ranking of metals is the calculation's, and may not hold in real contacts. The 25 electron barriers that were calculated at 0.6 eV or less, with 1.5 eV or more for holes, were 0.5 eV too low on average. About a fifth of the library was added after this comparison: most of its magnets, ordered alloys and semimetals, every crystal of over 24 atoms, and those with Pr, Nd or a noble gas. Eleven electron barriers with those metals, seven of them Cr's, were then 0.77 eV off, or 0.43 without Cr on BN, which was 2.2 eV too low. Three more were stopped unfinished.", "properties": {"electron barrier": {"bar": "missed, with an error in a change of substrate of 0.63 eV, against a bar of 0.40 and 1.31 for predicting no change", "least_change_taken_as_resolved": "0.65 eV"}, "hole barrier": {"bar": "missed, with an error in a change of substrate of 0.80 eV, against a bar of 0.40 and 1.71 for predicting no change", "least_change_taken_as_resolved": "0.8 eV"}}, "failed": {"a barrier's change between two metals on one substrate": "an error of 0.44 eV, against a bar of 0.40 and 0.38 for predicting no change", "work of separation": "an error in a change of 1.04 J/m², against a bar of 0.45 and 0.54 for predicting no change"}}, "known_limit": "Against measurements of liquid metals on crystals with a gap, this method's works of separation did worse than predicting no change. They are those of ideal, clean faces, and can be many times the measured ones, above all on diamond, SiC and nitrides.", "warnings": ["Nothing tests how far the two crystals would react in time, or whether this interface could be grown. Other faces, endings or oxygen contents can give very different values."], "caution": "Some of these results are doubtful; see the notes after them.", "substrate": {"formula": "ZnP2", "space_group": "P4_32_12", "lattice_lengths_A": [5.037, 5.037, 18.366], "face": "(001)", "cells_in_the_ending": 1, "outer_planes_before_relaxing": "ZnP, P₂ at 1.4 Å, ZnP at 2.7 Å", "on_the_relaxed_bare_face": "each element's outermost atom lies at a depth of 0.0 Å for P and 0.4 Å for Zn", "hse06_gap_eV": 2.12, "r2scan_rvv10_gap_without_spin_orbit_coupling_eV": 1.59, "spin_orbit_coupling_included": true, "bare_ionisation_energy_eV": 5.39, "bare_electron_affinity_eV": 3.27}, "film": {"formula": "Cu2GeTe3", "space_group": "Imm2", "lattice_lengths_A": [4.28, 12.592, 5.886], "face": "(010)", "cells_in_the_ending": 1, "outer_planes_before_relaxing": "CuTe, GeTe at 2.2 Å", "on_the_relaxed_bare_face": "each element's outermost atom lies at a depth of 0.0 Å for Te, 0.7 Å for Cu and 2.2 Å for Ge", "note": "The lattice lengths are the unstrained crystal's, and the bare levels the strained film's.", "bare_work_function_eV": 4.68}, "fit": "6 cells of Cu₂GeTe₃(010) on 6 of ZnP₂(001), with [10-1] along [110], in 152.2 Å² and 216 atoms; the film is strained by +3.2% and −2.4% in the plane and −0.2% along its normal", "values": {"electron_barrier_eV": 1.38, "hole_barrier_eV": 0.74, "work_of_separation_J_per_m2": 0.57, "shortest_distance_across_A": 2.24, "interface_dipole_eV": 0.03}, "standard_errors": {}, "definitions": {"electron_barrier_eV": "The substrate's conduction edge less the Fermi level.", "hole_barrier_eV": "The Fermi level less the substrate's valence edge.", "work_of_separation_J_per_m2": "The energy to part the interface into two relaxed slabs, with the film still strained.", "shortest_distance_across_A": "The shortest distance between an atom of the substrate and one of the film.", "interface_dipole_eV": "How far joining raises the film's levels against the substrate's, from where a common vacuum level puts them."}, "search": ["the learned potential PET-MAD, with D3's dispersion, relaxed 32 placings, and has a work of separation of 0.68 J/m² for this one", "ZnP₂ ends, before relaxing and in one cell of its face, in ZnP, P₂ at 1.4 Å, ZnP at 2.7 Å", "Cu₂GeTe₃ ends, before relaxing and in one cell of its face, in CuTe, GeTe at 2.2 Å"], "other_endings": [], "bonding": "shortest distance across 2.24 Å (Cu–P, the film's atom first); contacts within 1.17 times their covalent radii and 0.7 Å of both atoms' shortest: Cu–P 3.3 per nm² at 2.24–2.28 Å, Te–Zn 3.3 per nm² at 2.59–2.80 Å, Cu–Zn 0.7 per nm² at 2.74 Å", "structure": {"cell_A": [[5.037, 5.037, 0.0], [-15.11, 15.11, 0.0], [0.0, 0.0, 43.2]], "symbols": "Zn P P P P Zn Zn P P P P Zn Zn P P P P Zn Zn P P P P Zn Zn P P P P Zn Zn P P P P Zn Zn P P P P Zn Zn P P P P Zn Zn P P P P Zn Zn P P P P Zn Zn P P P P Zn Zn P P P P Zn Zn P P P P Zn Zn P P P P Zn Zn P P P P Zn Zn P P P P Zn Zn P P P P Zn Zn P P P P Zn Zn P P P P Zn Zn P P P P Zn Zn P P P P Zn Zn P P P P Zn Zn P P P P Zn Zn P P P P Zn Te Cu Ge Te Cu Te Te Cu Ge Te Cu Te Te Cu Ge Te Cu Te Te Cu Ge Te Cu Te Te Cu Ge Te Cu Te Te Cu Ge Te Cu Te Te Cu Ge Te Cu Te Te Cu Ge Te Cu Te Te Cu Ge Te Cu Te Te Cu Ge Te Cu Te Te Cu Ge Te Cu Te Te Cu Ge Te Cu Te", "substrate_atoms": 144, "positions_from_the_learned_potential_A": [[-8.04, 14.48, 7.4], [-6.44, 11.08, 6.99], [-7.44, 12.47, 8.34], [-10.04, 10.11, 8.38], [-9.1, 11.66, 9.58], [-5.73, 13.34, 9.73], [-8.33, 10.75, 11.58], [-6.64, 14.11, 11.74], [-5.08, 15.01, 12.93], [-7.51, 12.5, 12.96], [-5.95, 11.59, 14.16], [-9.3, 13.27, 14.31], [-6.87, 10.85, 16.17], [-8.55, 14.2, 16.33], [-7.65, 12.63, 17.52], [-5.13, 15.07, 17.56], [-6.03, 13.49, 18.75], [-9.4, 11.79, 18.9], [-6.95, 14.29, 20.75], [-8.62, 10.89, 20.9], [-5.13, 14.97, 22.11], [-7.8, 12.56, 22.11], [-9.4, 13.36, 23.3], [-5.99, 11.75, 23.42], [-13.08, 14.48, 7.4], [-6.44, 16.12, 6.99], [-7.44, 17.5, 8.34], [-10.04, 15.15, 8.38], [-9.1, 16.7, 9.58], [-10.77, 13.34, 9.73], [-8.33, 15.79, 11.58], [-11.68, 14.11, 11.74], [-10.11, 15.01, 12.93], [-7.51, 17.53, 12.96], [-10.99, 11.59, 14.16], [-9.3, 18.31, 14.31], [-6.87, 15.88, 16.17], [-13.59, 14.2, 16.33], [-7.65, 17.67, 17.52], [-10.17, 15.07, 17.56], [-11.04, 13.5, 18.74], [-9.41, 16.83, 18.9], [-11.83, 14.45, 20.72], [-8.62, 15.96, 20.9], [-10.17, 15.18, 22.25], [-7.67, 17.66, 21.93], [-8.88, 18.73, 23.34], [-11.07, 11.74, 23.24], [-3.0, 9.44, 7.4], [-1.41, 6.05, 6.99], [-2.4, 7.43, 8.34], [-5.0, 5.07, 8.38], [-4.07, 6.63, 9.58], [-0.7, 8.3, 9.73], [-3.29, 5.72, 11.58], [-1.61, 9.07, 11.74], [-0.04, 9.98, 12.93], [-2.48, 7.46, 12.96], [-0.91, 6.56, 14.16], [-4.26, 8.24, 14.31], [-1.84, 5.81, 16.17], [-3.52, 9.16, 16.33], [-2.61, 7.6, 17.52], [-0.1, 10.03, 17.56], [-0.99, 8.46, 18.76], [-4.34, 6.78, 18.91], [-1.72, 9.36, 20.8], [-3.4, 6.07, 20.92], [-4.94, 5.13, 22.13], [-2.56, 7.67, 22.18], [-4.12, 8.54, 23.43], [-0.62, 7.02, 23.45], [-8.04, 9.44, 7.4], [-1.41, 11.08, 6.99], [-2.4, 12.47, 8.34], [-5.0, 10.11, 8.38], [-4.07, 11.66, 9.58], [-5.73, 8.3, 9.73], [-3.29, 10.75, 11.58], [-6.64, 9.07, 11.74], [-5.08, 9.98, 12.93], [-2.48, 12.5, 12.96], [-5.95, 6.56, 14.16], [-4.26, 13.27, 14.31], [-1.84, 10.85, 16.17], [-8.55, 9.16, 16.33], [-2.61, 12.63, 17.52], [-5.13, 10.03, 17.56], [-6.03, 8.45, 18.75], [-4.35, 11.8, 18.91], [-6.86, 9.28, 20.78], [-3.48, 10.98, 20.9], [-5.05, 10.04, 22.1], [-2.67, 12.59, 22.16], [-4.28, 13.39, 23.39], [-5.8, 6.89, 23.43], [2.03, 4.4, 7.4], [-11.48, 16.12, 6.99], [-12.48, 17.5, 8.34], [0.03, 0.04, 8.38], [0.97, 1.59, 9.58], [-10.77, 18.38, 9.73], [-13.37, 15.79, 11.58], [3.43, 4.04, 11.74], [-10.11, 20.05, 12.93], [-12.55, 17.53, 12.96], [-10.99, 16.63, 14.16], [0.77, 3.2, 14.31], [-11.91, 15.88, 16.17], [1.52, 4.12, 16.33], [2.42, 2.56, 17.52], [4.94, 5.0, 17.56], [-11.06, 18.55, 18.75], [0.69, 1.75, 18.89], [3.38, 4.45, 20.75], [-13.44, 16.17, 20.87], [-14.95, 15.22, 22.11], [2.57, 2.7, 22.06], [0.99, 3.57, 23.23], [-10.71, 17.19, 23.47], [-3.0, 4.4, 7.4], [3.63, 6.05, 6.99], [2.63, 7.43, 8.34], [0.03, 5.07, 8.38], [0.97, 6.63, 9.58], [-0.7, 3.27, 9.73], [1.74, 5.72, 11.58], [-1.61, 4.04, 11.74], [-0.04, 4.94, 12.93], [2.56, 7.46, 12.96], [-0.91, 1.52, 14.16], [0.77, 8.24, 14.31], [3.2, 5.81, 16.17], [-3.52, 4.12, 16.33], [2.42, 7.6, 17.52], [-0.1, 5.0, 17.56], [-0.99, 3.43, 18.75], [0.69, 6.79, 18.9], [-1.69, 4.42, 20.76], [1.68, 6.13, 20.9], [0.11, 5.22, 22.09], [-2.49, 2.7, 22.16], [1.09, 8.7, 23.46], [-0.66, 1.88, 23.4], [2.31, 5.65, 36.21], [1.64, 3.33, 35.51], [3.56, 5.8, 33.97], [-0.28, 3.13, 33.92], [1.23, 3.26, 31.85], [2.16, 5.61, 31.77], [-0.42, 3.0, 29.88], [3.67, 5.68, 29.69], [1.11, 3.05, 27.75], [2.08, 5.61, 27.55], [1.38, 3.82, 25.44], [-11.17, 18.99, 25.42], [-11.96, 16.56, 36.21], [-12.63, 14.24, 35.51], [-10.71, 16.71, 33.97], [-9.51, 19.08, 33.92], [-13.04, 14.17, 31.85], [-12.12, 16.53, 31.77], [-9.55, 19.03, 29.74], [-10.51, 16.7, 29.79], [-13.39, 13.84, 27.33], [-12.07, 16.22, 27.8], [-10.17, 16.81, 26.19], [-8.16, 15.45, 25.53], [-5.25, 13.21, 36.21], [-5.91, 10.89, 35.51], [-4.0, 13.35, 33.97], [-7.83, 10.69, 33.92], [-6.33, 10.81, 31.85], [-5.4, 13.17, 31.77], [-7.82, 10.79, 29.81], [-3.72, 13.45, 29.84], [-6.25, 11.07, 27.74], [-5.01, 13.46, 27.64], [-8.6, 8.64, 25.49], [-2.12, 11.48, 25.63], [-11.12, 12.37, 36.21], [-6.75, 15.08, 35.51], [-9.87, 12.51, 33.97], [-8.67, 14.89, 33.92], [-7.17, 15.01, 31.85], [-11.28, 12.33, 31.77], [-8.58, 15.02, 29.77], [-9.56, 12.66, 29.87], [-6.9, 15.39, 27.77], [-10.75, 12.71, 27.62], [-9.17, 13.05, 25.53], [-7.54, 11.0, 25.49], [-4.41, 9.01, 36.21], [-5.08, 6.69, 35.51], [-3.16, 9.15, 33.97], [-1.96, 11.53, 33.92], [-5.49, 6.62, 31.85], [-4.56, 8.97, 31.77], [-2.07, 11.49, 29.89], [-3.01, 9.13, 29.75], [-5.65, 6.61, 27.76], [-4.46, 9.02, 27.65], [-3.19, 9.12, 25.4], [-1.73, 6.97, 25.78], [-3.57, 4.81, 36.21], [0.8, 7.53, 35.51], [-2.32, 4.96, 33.97], [-1.12, 7.33, 33.92], [0.39, 7.45, 31.85], [-3.72, 4.77, 31.77], [-1.36, 7.19, 29.96], [-2.24, 4.8, 29.68], [-0.02, 7.26, 27.78], [-3.84, 4.6, 27.63], [-2.8, 4.55, 25.25], [-0.97, 2.77, 25.93]], "relaxed_positions_A": [[-8.04, 14.48, 7.4], [-6.44, 11.08, 6.99], [-7.44, 12.47, 8.34], [-10.04, 10.11, 8.38], [-9.1, 11.66, 9.58], [-5.73, 13.34, 9.73], [-8.33, 10.75, 11.58], [-6.64, 14.11, 11.74], [-5.08, 15.01, 12.93], [-7.51, 12.5, 12.96], [-5.95, 11.59, 14.16], [-9.3, 13.27, 14.31], [-6.87, 10.85, 16.17], [-8.55, 14.2, 16.33], [-7.65, 12.63, 17.52], [-5.13, 15.07, 17.56], [-6.04, 13.5, 18.76], [-9.4, 11.8, 18.91], [-6.94, 14.31, 20.75], [-8.62, 10.89, 20.92], [-5.12, 14.96, 22.13], [-7.77, 12.56, 22.1], [-9.34, 13.38, 23.32], [-5.98, 11.75, 23.4], [-13.08, 14.48, 7.4], [-6.44, 16.12, 6.99], [-7.44, 17.5, 8.34], [-10.04, 15.15, 8.38], [-9.1, 16.7, 9.58], [-10.77, 13.34, 9.73], [-8.33, 15.79, 11.58], [-11.68, 14.11, 11.74], [-10.11, 15.01, 12.93], [-7.51, 17.53, 12.96], [-10.99, 11.59, 14.16], [-9.3, 18.31, 14.31], [-6.87, 15.88, 16.17], [-13.59, 14.2, 16.33], [-7.65, 17.67, 17.52], [-10.17, 15.07, 17.56], [-11.06, 13.51, 18.76], [-9.42, 16.85, 18.9], [-11.82, 14.48, 20.74], [-8.62, 15.99, 20.92], [-10.14, 15.18, 22.28], [-7.66, 17.68, 21.95], [-8.84, 18.76, 23.38], [-11.02, 11.76, 23.22], [-3.0, 9.44, 7.4], [-1.41, 6.05, 6.99], [-2.4, 7.43, 8.34], [-5.0, 5.07, 8.38], [-4.07, 6.63, 9.58], [-0.7, 8.3, 9.73], [-3.29, 5.72, 11.58], [-1.61, 9.07, 11.74], [-0.04, 9.98, 12.93], [-2.48, 7.46, 12.96], [-0.91, 6.56, 14.16], [-4.26, 8.24, 14.31], [-1.84, 5.81, 16.17], [-3.52, 9.16, 16.33], [-2.61, 7.6, 17.52], [-0.1, 10.03, 17.56], [-1.0, 8.47, 18.76], [-4.35, 6.78, 18.91], [-1.72, 9.38, 20.8], [-3.39, 6.08, 20.94], [-4.93, 5.14, 22.14], [-2.53, 7.67, 22.21], [-4.09, 8.56, 23.45], [-0.59, 7.06, 23.46], [-8.04, 9.44, 7.4], [-1.41, 11.08, 6.99], [-2.4, 12.47, 8.34], [-5.0, 10.11, 8.38], [-4.07, 11.66, 9.58], [-5.73, 8.3, 9.73], [-3.29, 10.75, 11.58], [-6.64, 9.07, 11.74], [-5.08, 9.98, 12.93], [-2.48, 12.5, 12.96], [-5.95, 6.56, 14.16], [-4.26, 13.27, 14.31], [-1.84, 10.85, 16.17], [-8.55, 9.16, 16.33], [-2.61, 12.63, 17.52], [-5.13, 10.03, 17.56], [-6.04, 8.46, 18.76], [-4.35, 11.81, 18.91], [-6.86, 9.28, 20.78], [-3.48, 10.99, 20.92], [-5.04, 10.04, 22.1], [-2.66, 12.59, 22.18], [-4.26, 13.38, 23.42], [-5.78, 6.9, 23.43], [2.03, 4.4, 7.4], [-11.48, 16.12, 6.99], [-12.48, 17.5, 8.34], [0.03, 0.04, 8.38], [0.97, 1.59, 9.58], [-10.77, 18.38, 9.73], [-13.37, 15.79, 11.58], [3.43, 4.04, 11.74], [-10.11, 20.05, 12.93], [-12.55, 17.53, 12.96], [-10.99, 16.63, 14.16], [0.77, 3.2, 14.31], [-11.91, 15.88, 16.17], [1.52, 4.12, 16.33], [2.42, 2.56, 17.52], [4.94, 5.0, 17.56], [-11.07, 18.56, 18.76], [0.69, 1.76, 18.9], [3.38, 4.46, 20.77], [-13.44, 16.2, 20.91], [-14.95, 15.22, 22.14], [2.6, 2.7, 22.13], [1.01, 3.58, 23.29], [-10.65, 17.19, 23.51], [-3.0, 4.4, 7.4], [3.63, 6.05, 6.99], [2.63, 7.43, 8.34], [0.03, 5.07, 8.38], [0.97, 6.63, 9.58], [-0.7, 3.27, 9.73], [1.74, 5.72, 11.58], [-1.61, 4.04, 11.74], [-0.04, 4.94, 12.93], [2.56, 7.46, 12.96], [-0.91, 1.52, 14.16], [0.77, 8.24, 14.31], [3.2, 5.81, 16.17], [-3.52, 4.12, 16.33], [2.42, 7.6, 17.52], [-0.1, 5.0, 17.56], [-1.0, 3.44, 18.77], [0.69, 6.79, 18.91], [-1.68, 4.43, 20.78], [1.68, 6.15, 20.94], [0.12, 5.24, 22.14], [-2.47, 2.71, 22.19], [1.12, 8.73, 23.49], [-0.64, 1.89, 23.41], [2.29, 5.66, 36.22], [1.62, 3.34, 35.52], [3.54, 5.81, 33.98], [-0.3, 3.15, 33.93], [1.21, 3.27, 31.86], [2.14, 5.63, 31.78], [-0.41, 2.99, 29.88], [3.67, 5.66, 29.72], [1.08, 3.01, 27.73], [2.15, 5.61, 27.52], [1.43, 3.99, 25.45], [-11.08, 19.09, 25.51], [-11.98, 16.58, 36.22], [-12.65, 14.26, 35.52], [-10.73, 16.72, 33.98], [-9.53, 19.1, 33.93], [-13.06, 14.18, 31.86], [-12.13, 16.54, 31.78], [-9.59, 18.99, 29.78], [-10.54, 16.65, 29.8], [-13.5, 13.79, 27.33], [-12.13, 16.15, 27.82], [-10.29, 16.8, 26.2], [-8.24, 15.47, 25.58], [-5.26, 13.22, 36.22], [-5.93, 10.9, 35.52], [-4.02, 13.36, 33.98], [-7.85, 10.7, 33.93], [-6.35, 10.83, 31.86], [-5.42, 13.18, 31.78], [-7.83, 10.76, 29.83], [-3.75, 13.42, 29.85], [-6.26, 11.06, 27.76], [-5.01, 13.47, 27.63], [-8.56, 8.64, 25.51], [-2.09, 11.5, 25.65], [-11.14, 12.38, 36.22], [-6.77, 15.1, 35.52], [-9.89, 12.52, 33.98], [-8.69, 14.9, 33.93], [-7.19, 15.02, 31.86], [-11.29, 12.34, 31.78], [-8.61, 14.98, 29.8], [-9.58, 12.61, 29.86], [-6.93, 15.37, 27.8], [-10.78, 12.7, 27.6], [-9.14, 13.04, 25.56], [-7.53, 10.99, 25.51], [-4.42, 9.02, 36.22], [-5.09, 6.7, 35.52], [-3.18, 9.17, 33.98], [-1.98, 11.54, 33.93], [-5.51, 6.63, 31.86], [-4.58, 8.98, 31.78], [-2.07, 11.49, 29.9], [-3.02, 9.13, 29.78], [-5.65, 6.66, 27.77], [-4.41, 9.06, 27.65], [-3.13, 9.14, 25.4], [-1.69, 7.01, 25.81], [-3.58, 4.82, 36.22], [0.78, 7.54, 35.52], [-2.34, 4.97, 33.98], [-1.14, 7.34, 33.93], [0.37, 7.47, 31.86], [-3.74, 4.79, 31.78], [-1.34, 7.21, 29.97], [-2.22, 4.82, 29.72], [0.02, 7.32, 27.8], [-3.81, 4.68, 27.68], [-2.81, 4.55, 25.28], [-0.96, 2.81, 25.96]], "largest_force_eV_per_A": 0.052}, "notes_on_the_results": {"warnings": ["The joined cell has rearranged, moving an atom of Cu in Cu₂GeTe₃ by 2.9 Å, and another search could end elsewhere."]}, "run_times": ["structure search with the learned potential PET-MAD and D3 (216 atoms): 560 s on 16 vCPUs (AMD EPYC).", "r²SCAN+rVV10 potentials and edges of a bulk crystal in our DFT code (24 atoms): 7 s on 16 vCPUs (AMD EPYC).", "HSE06 band edges of a bulk crystal in our DFT code (24 atoms): 18 s on 60 vCPUs (AMD EPYC).", "r²SCAN+rVV10 relaxation of a slab in our DFT code, 3 runs (72 to 216 atoms): 143 to 1,285 s each on 16 vCPUs (Intel Xeon).", "r²SCAN+rVV10 single point of a slab in our DFT code (216 atoms): 663 s on 60 vCPUs (Intel Xeon).", "r²SCAN+rVV10 single point of a slab in our DFT code, 2 runs (72 to 144 atoms): 175 to 443 s each on 16 vCPUs (Intel Xeon)."]}